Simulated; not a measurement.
{"step": "TaHBr4* + H* → TaBr4* + H2*", "face": "Al₃Ta(110)", "method": "r²SCAN+rVV10 single points in two plane-wave PAW programs, our DFT code and VASP 6.6.1 (at 600 eV, mostly on its GW or hard potentials, with real-space projectors and from a rough start in RPBE), on a saddle and the minima on its two sides, as rev-vdW-DF2 made them from a learned potential's path. They share the slab of 84 atoms, the k-mesh and the smearing. Both values are without spin, so that they can be compared. rev-vdW-DF2 found no moment at the saddle, though r²SCAN may have a lower, magnetic state. The minima needn't be the lowest states of the reactants and products, and a star marks what is adsorbed. This tests the programs, and says nothing of the functional's own error.", "bonded": {"before": "Ta to 4 Al and 1 Ta; Br to 2 Al; Br to 1 Al (×2); H to 1 Al (×2)", "top": "Ta to 5 Al and 1 Ta; Br to 1 Al (×2); Br to 2 Al; H to 1 Al (×2)", "after": "Ta to 4 Al and 1 Ta; Br to 1 Al (×4)"}, "top_above_the_minimum_before_it_eV": {"our DFT code": 1.125, "VASP": 1.124, "difference": "0.001 eV, 0.1% of their mean size"}, "top_above_the_minimum_after_it_eV": {"our DFT code": 1.412, "VASP": 1.405, "difference": "0.007 eV, 0.5% of their mean size"}, "run_times": ["r²SCAN+rVV10 single point on a slab in our DFT code, with a search for lower electronic states, 3 runs (91 atoms): 127 to 184 s each on 16 vCPUs (AMD EPYC, Intel Xeon)."]}